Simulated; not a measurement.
{"formula": "Cs2MgGeO4", "space_group": "Pc", "property": "Bader charges", "method": {"name": "r²SCAN, with Bader's analysis of the density", "program": "our DFT code", "known_error": "In our tests on over 100 crystals, our DFT code's and VASP's mean charges of an element differed by 0.01 e in the median, and by about 0.3 e at most, in perchlorates, where our DFT code's match a calculation with all the electrons."}, "notes": ["A Bader charge is not an oxidation state: in a salt it's usually smaller, and in an alloy it also counts how the atoms share the space.", "Our own script averages the atoms' charges, and gives any maximum of the density on a bond between two like atoms of a non-metal or metalloid to those atoms.", "The remaining notes are on the crystal's structure and ground state.", "The gap in r²SCAN is typically 20 to 30% too narrow, by our tests."], "values": {"mean_charges_e": {"Cs": 0.84, "Mg": 1.75, "Ge": 2.44, "O": -1.47}, "mean_basin_volumes_Å3": {"Cs": 31.6, "Mg": 5.0, "Ge": 7.7, "O": 17.8}}, "structure": {"cell": {"a": 5.924, "b": 5.937, "c": 10.246, "beta": 125.32}, "sites": [["Cs", "2a", 0, 0.2224, 0], ["Cs", "2a", 0.2531, 0.277, 0.7535], ["Mg", "2a", 0.7472, 0.2711, 0.2516], ["Ge", "2a", 0.4967, 0.2287, 0.5014], ["O", "2a", 0.1414, 0.2508, 0.4173], ["O", "2a", 0.6172, 0.0368, 0.0916], ["O", "2a", 0.5484, 0.2545, 0.3496], ["O", "2a", 0.677, 0.439, 0.6471]], "relaxed_in": "r²SCAN", "starting_structure": "a guess, made by putting other elements into another crystal's structure, and relaxing or resizing it with learned potentials"}, "ground_state": {"method": "r²SCAN", "program": "our DFT code", "energy_above_hull_meV_per_atom": 0, "magnetic_order": "none"}, "run_times": {"this_property": ["Our DFT code, r²SCAN single point with Bader charges (16 atoms, 140 k-points): 14 s on 16 vCPUs (Intel Xeon)."]}}